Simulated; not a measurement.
{"formula": "LaVOS2", "space_group": "C2/m", "property": "a calculation that gave no result", "of": {"calculation": "an absorption spectrum", "settings": {"gap": "HSE06", "wavelength": 589, "thickness": 500}}, "method": {"name": "an absorption spectrum, for the crystal as relaxed in r²SCAN", "program": "dft"}, "notes": ["The remaining notes are on the crystal's structure and ground state.", "r²SCAN can choose the wrong magnetic order, or give one to a crystal that really has none."], "caution": "The crystal's structure or ground state is in some doubt; see the notes after the results.", "structure": {"cell": {"a": 11.532, "b": 3.764, "c": 8.115, "beta": 90.5}, "sites": [["La", "4i", 0.2358, 0, 0.7097], ["V", "2a", 0, 0, 0], ["V", "2d", 0, 0.5, 0.5], ["O", "4i", 0.3357, 0, 0.4409], ["S", "4i", 0.041, 0, 0.301], ["S", "4i", 0.3646, 0, 0.035]], "relaxed_in": "r²SCAN", "starting_structure": "a guess, made by putting other elements into another crystal's structure, and relaxing or resizing it with learned potentials"}, "ground_state": {"method": "r²SCAN", "program": "dft", "energy_above_hull_meV_per_atom": 3, "magnetic_order": "antiferromagnetic", "kind_of_order_is_decided_in_this_method": false}, "notes_on_the_results": {"notes": ["It was stopped before it finished.", "The remaining notes are on the crystal's structure and ground state.", "The magnetic order is undecided, since the lowest states are too close to rank with confidence.", "Without a U, the gap in r²SCAN of a compound with moments on an open d shell can be several times too narrow."]}, "run_times": {"this_calculation": ["r²SCAN single point with independent-particle optics, unfinished (20 atoms, 270 k-points, 139 empty bands, spin-polarised): 5.0 h on 16 vCPUs (AMD EPYC)."]}}